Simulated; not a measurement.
{"material": "I4/mmm BaO₂(001) on R-3m NaRhO₂(10-14)", "family": "junctions of semiconductors and insulators", "design": {"substrate": "NaRhO2", "film": "BaO2", "fit": 1}, "method": "One abrupt interface between two stoichiometric slabs in vacuum, at 0 K, with the film strained to the substrate. Indices are on the axes of each space group's standard setting. Each crystal was relaxed beforehand in r²SCAN+rVV10 in VASP. The learned potential PET-MAD ranked its faces and endings, and with D3 chose the arrangement, and but for magnetic metals and some other magnets set the film's thinning and inner displacements and each slab's far face, which DFT holds as they are. r²SCAN+rVV10 in our DFT code (PAW, 480 eV, dipole correction) relaxed up to 6 Å on each side of the interface, and the same atoms of each slab alone, for up to three pairs of endings. The values are those of the pair with the highest work of separation less the cost of its two cuts, which is the potential's less what the bare slabs gain in DFT. Band edges are those of the unstrained bulk crystals in HSE06, plus any spin–orbit shift from r²SCAN in VASP, lined up by the atoms' potentials in each slab's middle, and followed to the interface along any field there.", "check_against_measurements": {"summary": "The valence offsets were compared with published measurements on 103 pairs, whatever face was measured, and the conduction offsets on 40, many of them derived from measured gaps. They were 0.91 and 0.93 eV off (root mean square). Half of the valence offsets were within 0.38 eV, but 19 missed by over 1 eV, and the worst by 3.9 eV. Sorted afterwards, those with a face that is said to be made neutral by a partly filled plane, or with a warning of a field, did no better than predicting no change, and those with a gap of over 6 eV were about 1.2 eV off. The work and the dipole are unchecked. About a fifth of the library was added after this comparison: most of its magnets, ordered alloys and semimetals, every crystal of over 24 atoms, and those with Pr, Nd or a noble gas.", "properties": {"valence offset": {"bar": "missed, with a mean error in a change of 0.92 eV, against a bar of 0.35 and 1.76 for predicting no change", "least_change_taken_as_resolved": "0.95 eV"}, "conduction offset": {"bar": "missed, with a mean error in a change of 0.70 eV, against a bar of 0.35 and 1.42 for predicting no change", "least_change_taken_as_resolved": "0.95 eV"}}}, "known_limit": "Our DFT code often warns that a k-mesh, which is shifted off Γ, lacks the crystal's symmetry. For 107 bulk crystals with that warning, the HSE06 gaps were within 0.1 eV of VASP's. Its effect on the slabs is untested.", "warnings": ["Nothing tests how far the two crystals would react in time, or whether this interface could be grown. Other faces, endings or oxygen contents can give very different values."], "substrate": {"formula": "NaRhO2", "space_group": "R-3m", "lattice_lengths_A": [3.111, 3.111, 15.156], "face": "(10-14)", "cells_in_the_ending": 1, "outer_planes_before_relaxing": "NaRhO₂, NaRhO₂ at 2.3 Å", "on_the_relaxed_bare_face": "each element's outermost atom lies at a depth of 0.0 Å for Na, 0.0 Å for O and 0.2 Å for Rh", "hse06_gap_eV": 3.25, "r2scan_rvv10_gap_without_spin_orbit_coupling_eV": 1.73, "spin_orbit_coupling_included": true, "bare_ionisation_energy_eV": 5.02, "bare_electron_affinity_eV": 1.77}, "film": {"formula": "BaO2", "space_group": "I4/mmm", "lattice_lengths_A": [3.79, 3.79, 6.813], "face": "(001)", "cells_in_the_ending": 1, "outer_planes_before_relaxing": "O, Ba at 0.7 Å, O at 1.5 Å", "on_the_relaxed_bare_face": "each element's outermost atom lies at a depth of 0.0 Å for O and 0.8 Å for Ba", "note": "The lattice lengths are the unstrained crystal's, and the bare levels the strained film's.", "hse06_gap_eV": 3.86, "r2scan_rvv10_gap_without_spin_orbit_coupling_eV": 2.68, "spin_orbit_coupling_included": true, "bare_ionisation_energy_eV": 5.61, "bare_electron_affinity_eV": 1.76}, "fit": "5 cells of BaO₂(001) on 4 of NaRhO₂(10-14), with [2-10] along [4-40-1], in 77.1 Å² and 234 atoms; the film is strained by +3.8% and +3.4% in the plane and −1.4% along its normal", "values": {"valence_offset_eV": -1.17, "conduction_offset_eV": -0.56, "work_of_separation_J_per_m2": 0.8, "shortest_distance_across_A": 2.08, "interface_dipole_eV": -0.58, "alignment": "staggered (type II), with the lower conduction edge in BaO₂ and the higher valence edge in NaRhO₂"}, "standard_errors": {}, "definitions": {"valence_offset_eV": "The film's valence edge less the substrate's.", "conduction_offset_eV": "The film's conduction edge less the substrate's.", "work_of_separation_J_per_m2": "The energy to part the interface into two relaxed slabs, with the film still strained.", "shortest_distance_across_A": "The shortest distance between an atom of the substrate and one of the film.", "interface_dipole_eV": "How far joining raises the film's levels against the substrate's, from where a common vacuum level puts them."}, "search": ["the learned potential PET-MAD, with D3's dispersion, relaxed 32 placings, and has a work of separation of 0.82 J/m² for this one", "NaRhO₂ ends, before relaxing and in one cell of its face, in NaRhO₂, NaRhO₂ at 2.3 Å", "BaO₂ ends, before relaxing and in one cell of its face, in O, Ba at 0.7 Å, O at 1.5 Å"], "other_endings": [], "bonding": "shortest distance across 2.08 Å (O–Rh, the film's atom first); contacts within 1.17 times their covalent radii and 0.7 Å of both atoms' shortest: O–Rh 3.9 per nm² at 2.08–2.28 Å, O–Na 2.6 per nm² at 2.47–2.56 Å, Ba–O 5.2 per nm² at 2.69–3.15 Å, Ba–Rh 1.3 per nm² at 3.03 Å, Ba–Na 3.9 per nm² at 3.21–3.40 Å", "structure": {"cell_A": [[6.222, 6.199, 0.0], [-6.222, 6.199, 0.0], [0.0, 0.0, 51.2]], "symbols": "O Na Rh O O Na Rh O O Na Rh O O Na Rh O O Na Rh O O Na Rh O O Na Rh O O Na Rh O O Na Rh O O Na Rh O O Na Rh O O Na Rh O O Na Rh O O Na Rh O O Na Rh O O Na Rh O O Na Rh O O Na Rh O O Na Rh O O Na Rh O O Na Rh O O Na Rh O O Na Rh O O Na Rh O O Na Rh O O Na Rh O O Na Rh O O Na Rh O O Na Rh O O Na Rh O O Na Rh O O Na Rh O O Na Rh O O Na Rh O O Na Rh O O Na Rh O O Ba O O Ba O O Ba O O Ba O O Ba O O Ba O O Ba O O Ba O O Ba O O Ba O O Ba O O Ba O O Ba O O Ba O O Ba O O Ba O O Ba O O Ba O O Ba O O Ba O O Ba O O Ba O O Ba O O Ba O O Ba O O Ba O O Ba O O Ba O O Ba O O Ba O", "substrate_atoms": 144, "positions_from_the_learned_potential_A": [[-1.56, 7.88, 6.65], [3.11, 6.12, 6.62], [-3.12, 9.18, 6.78], [-1.56, 10.56, 6.87], [3.11, 3.2, 8.77], [-1.56, 7.62, 8.92], [-1.56, 10.76, 8.93], [3.11, 5.9, 9.05], [4.67, 4.76, 11.0], [-3.11, 9.22, 11.12], [3.11, 6.12, 11.11], [-1.56, 7.49, 11.24], [-3.11, 6.33, 13.16], [-1.56, 10.79, 13.3], [-1.56, 7.69, 13.3], [-3.11, 9.05, 13.44], [-1.56, 7.89, 15.36], [3.11, 6.15, 15.5], [-3.11, 9.25, 15.5], [-1.56, 10.61, 15.63], [-0.0, 9.46, 17.56], [-1.56, 7.71, 17.69], [-1.56, 10.81, 17.69], [3.11, 5.97, 17.83], [4.67, 4.81, 19.76], [-3.1, 9.28, 19.9], [3.11, 6.17, 19.87], [-1.55, 7.54, 20.05], [-0.03, 6.36, 21.95], [-1.51, 10.83, 22.12], [-1.57, 7.74, 22.14], [-3.09, 9.12, 22.28], [-1.65, 7.95, 24.23], [-3.12, 6.1, 24.28], [3.08, 3.23, 24.32], [-1.44, 10.67, 24.44], [1.55, 1.68, 6.65], [-0.0, 6.12, 6.62], [-0.01, 2.98, 6.78], [1.55, 4.36, 6.87], [-0.0, 3.2, 8.77], [-4.67, 7.62, 8.92], [1.55, 4.56, 8.93], [-0.0, 5.9, 9.05], [1.55, 4.76, 11.0], [-0.0, 3.03, 11.12], [-0.0, 6.12, 11.11], [-4.67, 7.49, 11.24], [0.0, 0.13, 13.16], [1.56, 4.59, 13.3], [-4.67, 7.69, 13.3], [0.0, 2.85, 13.44], [1.56, 1.7, 15.36], [0.0, 6.15, 15.5], [0.0, 3.05, 15.5], [1.56, 4.41, 15.63], [3.11, 3.26, 17.56], [-4.67, 7.71, 17.69], [1.56, 4.62, 17.69], [0.0, 5.97, 17.83], [1.55, 4.8, 19.75], [0.01, 3.06, 19.83], [-0.01, 6.17, 19.89], [-4.65, 7.53, 19.97], [-3.12, 6.38, 21.95], [1.56, 4.66, 22.04], [-4.63, 7.75, 22.04], [0.01, 2.86, 22.12], [1.61, 1.8, 24.07], [-6.02, 6.16, 24.26], [-0.0, 3.08, 24.1], [1.43, 4.48, 24.29], [1.55, 7.88, 6.65], [-0.0, 12.32, 6.62], [-0.01, 9.18, 6.78], [1.55, 10.56, 6.87], [-0.0, 9.4, 8.77], [1.55, 7.62, 8.92], [1.55, 10.76, 8.93], [-0.0, 12.1, 9.05], [-4.67, 4.76, 11.0], [-0.0, 9.22, 11.12], [-0.0, 12.32, 11.11], [1.56, 7.49, 11.24], [-0.0, 6.33, 13.16], [1.56, 10.79, 13.3], [1.56, 7.69, 13.3], [0.0, 9.05, 13.44], [1.56, 7.89, 15.36], [0.0, 12.35, 15.5], [0.0, 9.25, 15.5], [1.56, 10.61, 15.63], [-3.11, 3.26, 17.56], [1.56, 7.71, 17.69], [1.56, 10.81, 17.69], [0.0, 12.17, 17.83], [-4.66, 4.8, 19.76], [-0.0, 9.27, 19.92], [0.01, 12.36, 19.87], [1.55, 7.54, 20.02], [3.13, 6.35, 21.93], [1.57, 10.78, 22.13], [1.54, 7.68, 22.11], [0.0, 9.08, 22.33], [1.51, 7.72, 24.18], [-0.2, 6.07, 24.26], [0.02, 9.19, 24.4], [1.66, 10.44, 24.46], [-1.56, 1.68, 6.65], [-3.11, 6.12, 6.62], [3.1, 9.18, 6.78], [-1.56, 4.36, 6.87], [-3.11, 3.2, 8.77], [4.66, 7.62, 8.92], [-1.56, 4.56, 8.93], [-3.11, 5.9, 9.05], [-1.56, 4.76, 11.0], [3.11, 9.22, 11.12], [-3.11, 6.12, 11.11], [4.67, 7.49, 11.24], [3.11, 6.33, 13.16], [-1.56, 4.59, 13.3], [4.67, 7.69, 13.3], [3.11, 9.05, 13.44], [-1.56, 1.7, 15.36], [-3.11, 6.15, 15.5], [3.11, 9.25, 15.5], [-1.56, 4.41, 15.63], [-0.0, 3.26, 17.56], [4.67, 7.71, 17.69], [-1.56, 4.62, 17.69], [-3.11, 5.97, 17.83], [-1.55, 4.8, 19.75], [3.1, 9.26, 19.88], [-3.11, 6.17, 19.89], [4.66, 7.53, 19.94], [0.04, 0.17, 21.91], [-1.59, 4.62, 22.0], [4.68, 7.7, 22.0], [3.09, 9.05, 22.25], [-1.45, 1.57, 24.01], [3.16, 6.11, 24.24], [3.16, 9.02, 24.28], [-1.62, 4.24, 24.2], [-2.51, 7.9, 44.58], [2.46, 4.17, 43.82], [1.22, 6.67, 43.08], [2.47, 4.19, 41.24], [1.22, 6.66, 40.5], [2.48, 4.19, 39.76], [-2.5, 7.91, 37.89], [2.48, 4.19, 37.14], [1.23, 6.67, 36.4], [2.47, 4.19, 34.53], [1.23, 6.67, 33.78], [2.48, 4.19, 33.04], [-2.5, 7.91, 31.17], [2.47, 4.15, 30.44], [1.32, 6.65, 29.68], [2.25, 3.86, 27.48], [1.35, 6.45, 27.07], [3.16, 4.06, 26.31], [1.22, 6.66, 44.58], [-0.03, 9.13, 43.82], [4.96, 5.43, 43.08], [-0.02, 9.15, 41.24], [4.95, 5.42, 40.5], [-0.01, 9.15, 39.76], [1.23, 6.67, 37.89], [-0.01, 9.15, 37.14], [4.96, 5.43, 36.4], [-0.01, 9.15, 34.53], [4.96, 5.43, 33.78], [-0.01, 9.15, 33.04], [1.23, 6.67, 31.17], [-0.01, 9.15, 30.43], [4.89, 5.44, 29.68], [-0.15, 9.45, 27.66], [5.04, 5.6, 27.11], [0.24, 8.71, 26.42], [-3.76, 4.18, 44.58], [-5.0, 6.65, 43.82], [-0.02, 2.95, 43.08], [-5.0, 6.67, 41.24], [-0.03, 2.94, 40.5], [-4.99, 6.67, 39.76], [-3.75, 4.19, 37.89], [-4.99, 6.67, 37.14], [-0.01, 2.95, 36.4], [-4.99, 6.67, 34.53], [-0.01, 2.95, 33.78], [-4.99, 6.67, 33.04], [-3.75, 4.19, 31.17], [-4.98, 6.65, 30.45], [-0.03, 2.94, 29.68], [-5.0, 6.61, 27.89], [-0.19, 2.93, 27.16], [-5.0, 6.76, 26.41], [-0.02, 2.94, 44.58], [-1.27, 5.41, 43.82], [-2.51, 7.91, 43.08], [-1.27, 5.43, 41.24], [-2.51, 7.9, 40.5], [-1.26, 5.43, 39.76], [-0.01, 2.95, 37.89], [-1.26, 5.43, 37.14], [-2.5, 7.91, 36.4], [-1.26, 5.43, 34.53], [-2.5, 7.91, 33.78], [-1.26, 5.43, 33.04], [-0.01, 2.95, 31.17], [-1.26, 5.43, 30.46], [-2.47, 7.98, 29.69], [-1.05, 5.58, 27.94], [-2.4, 7.85, 27.11], [-1.23, 5.39, 26.46], [4.95, 5.42, 44.58], [3.71, 7.89, 43.82], [-3.75, 4.19, 43.08], [3.71, 7.91, 41.24], [-3.76, 4.18, 40.5], [3.72, 7.91, 39.76], [4.96, 5.43, 37.89], [3.72, 7.91, 37.14], [-3.75, 4.19, 36.4], [3.72, 7.91, 34.53], [-3.75, 4.19, 33.78], [3.72, 7.91, 33.04], [4.96, 5.43, 31.17], [3.69, 7.92, 30.47], [-3.77, 4.18, 29.68], [3.52, 8.06, 27.75], [-3.87, 4.23, 27.07], [3.68, 7.95, 26.25]], "relaxed_positions_A": [[-1.56, 7.88, 6.65], [3.11, 6.12, 6.62], [-3.12, 9.18, 6.78], [-1.56, 10.56, 6.87], [3.11, 3.2, 8.77], [-1.56, 7.62, 8.92], [-1.56, 10.76, 8.93], [3.11, 5.9, 9.05], [4.67, 4.76, 11.0], [-3.11, 9.22, 11.12], [3.11, 6.12, 11.11], [-1.56, 7.49, 11.24], [-3.11, 6.33, 13.16], [-1.56, 10.79, 13.3], [-1.56, 7.69, 13.3], [-3.11, 9.05, 13.44], [-1.56, 7.89, 15.36], [3.11, 6.15, 15.5], [-3.11, 9.25, 15.5], [-1.56, 10.61, 15.63], [0.0, 9.46, 17.56], [-1.56, 7.71, 17.69], [-1.56, 10.81, 17.69], [3.11, 5.97, 17.83], [4.67, 4.82, 19.75], [-3.1, 9.28, 19.91], [3.11, 6.17, 19.88], [-1.55, 7.54, 20.07], [-0.02, 6.37, 21.96], [-1.51, 10.83, 22.14], [-1.56, 7.74, 22.16], [-3.08, 9.1, 22.31], [-1.64, 7.94, 24.24], [-3.12, 6.1, 24.29], [3.07, 3.23, 24.35], [-1.45, 10.66, 24.47], [1.55, 1.68, 6.65], [-0.0, 6.12, 6.62], [-0.01, 2.98, 6.78], [1.55, 4.36, 6.87], [-0.0, 3.2, 8.77], [-4.67, 7.62, 8.92], [1.55, 4.56, 8.93], [-0.0, 5.9, 9.05], [1.55, 4.76, 11.0], [-0.0, 3.03, 11.12], [-0.0, 6.12, 11.11], [-4.67, 7.49, 11.24], [0.0, 0.13, 13.16], [1.56, 4.59, 13.3], [-4.67, 7.69, 13.3], [0.0, 2.85, 13.44], [1.56, 1.7, 15.36], [0.0, 6.15, 15.5], [0.0, 3.05, 15.5], [1.56, 4.41, 15.63], [3.11, 3.26, 17.56], [-4.67, 7.71, 17.69], [1.56, 4.62, 17.69], [0.0, 5.97, 17.83], [1.55, 4.82, 19.75], [0.01, 3.06, 19.85], [-0.0, 6.18, 19.9], [-4.65, 7.52, 20.0], [-3.11, 6.39, 21.96], [1.56, 4.66, 22.05], [-4.64, 7.75, 22.07], [0.01, 2.84, 22.17], [1.6, 1.79, 24.09], [-6.03, 6.15, 24.27], [0.0, 3.11, 24.13], [1.46, 4.49, 24.31], [1.55, 7.88, 6.65], [-0.0, 12.32, 6.62], [-0.01, 9.18, 6.78], [1.55, 10.56, 6.87], [-0.0, 9.4, 8.77], [1.55, 7.62, 8.92], [1.55, 10.76, 8.93], [-0.0, 12.1, 9.05], [-4.67, 4.76, 11.0], [-0.0, 9.22, 11.12], [-0.0, 12.32, 11.11], [1.56, 7.49, 11.24], [0.0, 6.33, 13.16], [1.56, 10.79, 13.3], [1.56, 7.69, 13.3], [0.0, 9.05, 13.44], [1.56, 7.89, 15.36], [0.0, 12.35, 15.5], [0.0, 9.25, 15.5], [1.56, 10.61, 15.63], [-3.11, 3.26, 17.56], [1.56, 7.71, 17.69], [1.56, 10.81, 17.69], [0.0, 12.17, 17.83], [-4.66, 4.82, 19.75], [0.0, 9.27, 19.93], [0.01, 12.37, 19.87], [1.55, 7.54, 20.04], [3.12, 6.37, 21.93], [1.56, 10.79, 22.14], [1.54, 7.7, 22.13], [0.0, 9.07, 22.36], [1.51, 7.74, 24.21], [-0.2, 6.08, 24.27], [0.02, 9.2, 24.43], [1.66, 10.44, 24.49], [-1.56, 1.68, 6.65], [-3.11, 6.12, 6.62], [3.1, 9.18, 6.78], [-1.56, 4.36, 6.87], [-3.11, 3.2, 8.77], [4.66, 7.62, 8.92], [-1.56, 4.56, 8.93], [-3.11, 5.9, 9.05], [-1.56, 4.76, 11.0], [3.11, 9.22, 11.12], [-3.11, 6.12, 11.11], [4.67, 7.49, 11.24], [3.11, 6.33, 13.16], [-1.56, 4.59, 13.3], [4.67, 7.69, 13.3], [3.11, 9.05, 13.44], [-1.56, 1.7, 15.36], [-3.11, 6.15, 15.5], [3.11, 9.25, 15.5], [-1.56, 4.41, 15.63], [0.0, 3.26, 17.56], [4.67, 7.71, 17.69], [-1.56, 4.62, 17.69], [-3.11, 5.97, 17.83], [-1.55, 4.81, 19.75], [3.1, 9.26, 19.89], [-3.1, 6.18, 19.89], [4.66, 7.52, 19.97], [0.03, 0.19, 21.92], [-1.59, 4.62, 22.02], [4.68, 7.71, 22.03], [3.09, 9.06, 22.29], [-1.45, 1.6, 24.04], [3.16, 6.11, 24.23], [3.17, 9.04, 24.32], [-1.62, 4.25, 24.24], [-2.52, 7.88, 44.6], [2.45, 4.16, 43.84], [1.21, 6.65, 43.1], [2.46, 4.17, 41.26], [1.21, 6.65, 40.52], [2.47, 4.17, 39.78], [-2.51, 7.89, 37.91], [2.46, 4.17, 37.16], [1.22, 6.65, 36.42], [2.46, 4.17, 34.55], [1.22, 6.65, 33.8], [2.47, 4.17, 33.06], [-2.51, 7.89, 31.19], [2.47, 4.14, 30.43], [1.33, 6.65, 29.71], [2.23, 3.85, 27.54], [1.34, 6.43, 27.07], [3.12, 4.06, 26.36], [1.21, 6.64, 44.6], [-0.04, 9.12, 43.84], [4.95, 5.41, 43.1], [-0.03, 9.13, 41.26], [4.94, 5.41, 40.52], [-0.02, 9.13, 39.78], [1.22, 6.65, 37.91], [-0.02, 9.13, 37.16], [4.95, 5.41, 36.42], [-0.02, 9.13, 34.55], [4.95, 5.41, 33.8], [-0.02, 9.13, 33.06], [1.22, 6.65, 31.19], [-0.01, 9.14, 30.43], [4.86, 5.43, 29.71], [-0.18, 9.45, 27.7], [5.03, 5.58, 27.11], [0.22, 8.72, 26.45], [-3.77, 4.16, 44.6], [-5.01, 6.64, 43.84], [-0.03, 2.93, 43.1], [-5.01, 6.65, 41.26], [-0.04, 2.93, 40.52], [-5.0, 6.65, 39.78], [-3.76, 4.17, 37.91], [-5.0, 6.65, 37.16], [-0.02, 2.93, 36.42], [-5.0, 6.65, 34.55], [-0.02, 2.94, 33.8], [-5.0, 6.65, 33.06], [-3.76, 4.17, 31.19], [-4.99, 6.65, 30.46], [-0.03, 2.92, 29.71], [-5.04, 6.6, 27.91], [-0.21, 2.9, 27.15], [-5.0, 6.75, 26.44], [-0.03, 2.92, 44.6], [-1.28, 5.4, 43.84], [-2.52, 7.89, 43.1], [-1.28, 5.41, 41.26], [-2.53, 7.89, 40.52], [-1.27, 5.41, 39.78], [-0.02, 2.93, 37.91], [-1.27, 5.41, 37.16], [-2.51, 7.89, 36.42], [-1.27, 5.41, 34.55], [-2.51, 7.89, 33.8], [-1.27, 5.41, 33.06], [-0.02, 2.93, 31.19], [-1.26, 5.42, 30.47], [-2.48, 7.95, 29.72], [-1.03, 5.58, 27.96], [-2.4, 7.83, 27.12], [-1.23, 5.37, 26.5], [4.94, 5.4, 44.6], [3.7, 7.88, 43.84], [-3.76, 4.17, 43.1], [3.7, 7.89, 41.26], [-3.77, 4.17, 40.52], [3.71, 7.89, 39.78], [4.95, 5.41, 37.91], [3.71, 7.89, 37.16], [-3.76, 4.17, 36.42], [3.71, 7.89, 34.55], [-3.76, 4.17, 33.8], [3.71, 7.89, 33.06], [4.95, 5.41, 31.19], [3.68, 7.91, 30.46], [-3.74, 4.18, 29.71], [3.5, 8.05, 27.77], [-3.88, 4.24, 27.09], [3.63, 7.94, 26.27]], "largest_force_eV_per_A": 0.071}, "notes_on_the_results": {"warnings": ["In the slab of BaO₂, the elements' potentials have shifted from the bulk's by amounts that differ by 0.32 eV, and their mean places its edges."]}, "run_times": ["structure search with the learned potential PET-MAD and D3 (234 atoms): 511 s on 16 vCPUs (AMD EPYC).", "r²SCAN+rVV10 potentials and edges of a bulk crystal in our DFT code, 2 runs (3 to 4 atoms): 4 s each on 16 vCPUs (AMD EPYC, Intel Xeon).", "HSE06 band edges of a bulk crystal in our DFT code, 2 runs (3 to 4 atoms): 7 to 8 s each on 16 vCPUs (AMD EPYC).", "r²SCAN+rVV10 relaxation of a slab in our DFT code, 3 runs (90 to 234 atoms): 68 to 604 s each on 16 vCPUs (AMD EPYC).", "r²SCAN+rVV10 single point of a slab in our DFT code (234 atoms): 438 s on 60 vCPUs (Intel Xeon).", "r²SCAN+rVV10 single point of a slab in our DFT code, 2 runs (90 to 144 atoms): 102 to 167 s each on 16 vCPUs (AMD EPYC, Intel Xeon)."]}